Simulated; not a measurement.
{"material": "Fd-3m C(100) on P-42₁m AgYTe₂(001)", "family": "junctions of semiconductors and insulators", "design": {"substrate": "AgYTe2", "film": "C", "fit": 1}, "method": "One abrupt interface between two stoichiometric slabs in vacuum, at 0 K, with the film strained to the substrate. Indices are on the axes of each space group's standard setting. Each crystal was relaxed beforehand in r²SCAN+rVV10 in VASP. The learned potential PET-MAD ranked its faces and endings, and with D3 chose the arrangement, and but for magnetic metals and some other magnets set the film's thinning and inner displacements and each slab's far face, which DFT holds as they are. r²SCAN+rVV10 in our DFT code (PAW, 480 eV, dipole correction) relaxed up to 6 Å on each side of the interface, and the same atoms of each slab alone, for up to three pairs of endings. The values are those of the pair with the highest work of separation less the cost of its two cuts, which is the potential's less what the bare slabs gain in DFT. Band edges are those of the unstrained bulk crystals in HSE06, plus any spin–orbit shift from r²SCAN in VASP, lined up by the atoms' potentials in each slab's middle, and followed to the interface along any field there.", "check_against_measurements": {"summary": "The valence offsets were compared with published measurements on 103 pairs, whatever face was measured, and the conduction offsets on 40, many of them derived from measured gaps. They were 0.91 and 0.93 eV off (root mean square). Half of the valence offsets were within 0.38 eV, but 19 missed by over 1 eV, and the worst by 3.9 eV. Sorted afterwards, those with a face that is said to be made neutral by a partly filled plane, or with a warning of a field, did no better than predicting no change, and those with a gap of over 6 eV were about 1.2 eV off. The work and the dipole are unchecked. About a fifth of the library was added after this comparison: most of its magnets, ordered alloys and semimetals, every crystal of over 24 atoms, and those with Pr, Nd or a noble gas.", "properties": {"valence offset": {"bar": "missed, with a mean error in a change of 0.92 eV, against a bar of 0.35 and 1.76 for predicting no change", "least_change_taken_as_resolved": "0.95 eV"}, "conduction offset": {"bar": "missed, with a mean error in a change of 0.70 eV, against a bar of 0.35 and 1.42 for predicting no change", "least_change_taken_as_resolved": "0.95 eV"}}}, "known_limit": "Our DFT code often warns that a k-mesh, which is shifted off Γ, lacks the crystal's symmetry. For 107 bulk crystals with that warning, the HSE06 gaps were within 0.1 eV of VASP's. Its effect on the slabs is untested.", "warnings": ["Nothing tests how far the two crystals would react in time, or whether this interface could be grown. Other faces, endings or oxygen contents can give very different values."], "caution": "Some of these results are doubtful; see the notes after them.", "substrate": {"formula": "AgYTe2", "space_group": "P-42_1m", "lattice_lengths_A": [7.124, 7.124, 4.634], "face": "(001)", "cells_in_the_ending": 1, "outer_planes_before_relaxing": "Te₂, Y at 0.4 Å, Ag₂ at 1.3 Å, Y at 2.3 Å", "on_the_relaxed_bare_face": "each element's outermost atom lies at a depth of 0.0 Å for Te, 0.9 Å for Y and 1.4 Å for Ag", "hse06_gap_eV": 1.44, "r2scan_rvv10_gap_without_spin_orbit_coupling_eV": 1.08, "spin_orbit_coupling_included": true, "bare_ionisation_energy_eV": 5.09, "bare_electron_affinity_eV": 3.65}, "film": {"formula": "C", "space_group": "Fd-3m", "lattice_lengths_A": [3.559, 3.559, 3.559], "face": "(100)", "cells_in_the_ending": 1, "outer_planes_before_relaxing": "C, C at 0.9 Å, C at 1.8 Å, C at 2.7 Å", "note": "The lattice lengths are the unstrained crystal's, and the bare levels the strained film's.", "hse06_gap_eV": 5.3, "r2scan_rvv10_gap_without_spin_orbit_coupling_eV": 4.34, "spin_orbit_coupling_included": false, "bare_ionisation_energy_eV": 6.68, "bare_electron_affinity_eV": 1.37}, "fit": "8 cells of C(100) on 1 of AgYTe₂(001), with [010] along [100], in 50.8 Å² and 184 atoms; the film is strained by +0.1% and +0.1% in the plane and +0.1% along its normal", "values": {"valence_offset_eV": -0.56, "conduction_offset_eV": 3.3, "work_of_separation_J_per_m2": 1.09, "shortest_distance_across_A": 2.23, "interface_dipole_eV": 1.02, "alignment": "straddling (type I), with the lower conduction edge in AgYTe₂ and the higher valence edge in AgYTe₂"}, "standard_errors": {}, "definitions": {"valence_offset_eV": "The film's valence edge less the substrate's.", "conduction_offset_eV": "The film's conduction edge less the substrate's.", "work_of_separation_J_per_m2": "The energy to part the interface into two relaxed slabs, with the film still strained.", "shortest_distance_across_A": "The shortest distance between an atom of the substrate and one of the film.", "interface_dipole_eV": "How far joining raises the film's levels against the substrate's, from where a common vacuum level puts them."}, "search": ["the learned potential PET-MAD, with D3's dispersion, relaxed 32 placings, and has a work of separation of 0.87 J/m² for this one", "AgYTe₂ ends, before relaxing and in one cell of its face, in Te₂, Y at 0.4 Å, Ag₂ at 1.3 Å, Y at 2.3 Å", "C ends, before relaxing and in one cell of its face, in C, C at 0.9 Å, C at 1.8 Å, C at 2.7 Å", "the far face of C, away from the interface, is capped with hydrogen, which the count of atoms includes"], "other_endings": [], "bonding": "shortest distance across 2.23 Å (C–Te, the film's atom first); contacts within 1.17 times their covalent radii and 0.7 Å of both atoms' shortest: C–Te 3.9 per nm² at 2.23 Å, C–Y 11.8 per nm² at 2.33–2.93 Å", "structure": {"cell_A": [[7.124, 0.0, 0.0], [0.0, 7.124, 0.0], [0.0, 0.0, 50.4]], "symbols": "Te Te Y Ag Ag Y Te Te Te Te Y Ag Ag Y Te Te Te Te Y Ag Ag Y Te Te Te Te Y Ag Ag Y Te Te Te Te Y Ag Ag Y Te Te C C C C C C C C C C C C C C C C H H C C C C C C C C C C C C C C C C H H C C C C C C C C C C C C C C C C H H C C C C C C C C C C C C C C C C H H C C C C C C C C C C C C C C C C H H C C C C C C C C C C C C C C C C H H C C C C C C C C C C C C C C C C H H C C C C C C C C C C C C C C C C H H", "substrate_atoms": 40, "positions_from_the_learned_potential_A": [[2.02, 1.55, 6.52], [5.11, 5.59, 6.52], [7.12, 3.57, 7.38], [0.0, 0.0, 7.88], [3.56, 3.57, 7.88], [3.56, 0.0, 8.69], [1.51, 5.08, 9.35], [5.61, 2.05, 9.35], [2.12, 1.44, 11.22], [5.0, 5.68, 11.22], [0.0, 3.56, 11.61], [0.0, 0.0, 12.54], [3.56, 3.56, 12.54], [3.56, 0.0, 13.48], [1.44, 5.0, 13.87], [5.68, 2.12, 13.87], [2.12, 1.44, 15.85], [5.0, 5.68, 15.85], [0.0, 3.56, 16.24], [0.0, 0.0, 17.18], [3.56, 3.56, 17.18], [3.56, 0.0, 18.12], [1.44, 5.0, 18.5], [5.68, 2.12, 18.5], [2.12, 1.44, 20.49], [5.0, 5.68, 20.49], [0.0, 3.56, 20.87], [0.0, 0.0, 21.81], [3.56, 3.56, 21.81], [3.56, 0.0, 22.75], [1.47, 5.01, 23.1], [5.67, 2.09, 23.1], [2.28, 1.28, 25.39], [5.09, 5.6, 24.96], [0.13, 3.44, 25.34], [6.97, 0.23, 26.37], [3.33, 3.71, 26.38], [4.2, 6.48, 27.74], [1.14, 5.12, 27.67], [5.56, 2.41, 27.66], [5.17, 5.71, 42.86], [4.17, 6.49, 42.03], [3.28, 5.6, 41.13], [4.17, 4.71, 40.24], [5.06, 5.6, 39.36], [4.17, 6.49, 38.47], [3.28, 5.6, 37.58], [4.17, 4.71, 36.69], [5.06, 5.6, 35.8], [4.17, 6.49, 34.91], [3.28, 5.6, 34.02], [4.17, 4.71, 33.13], [5.07, 5.59, 32.29], [4.19, 6.48, 31.48], [3.36, 5.65, 30.45], [4.51, 5.05, 29.64], [5.88, 6.42, 43.12], [4.89, 5.43, 43.88], [1.6, 5.71, 42.86], [0.61, 6.49, 42.03], [6.84, 5.6, 41.13], [0.61, 4.71, 40.24], [1.5, 5.6, 39.36], [0.61, 6.49, 38.47], [6.84, 5.6, 37.58], [0.61, 4.71, 36.69], [1.5, 5.6, 35.8], [0.61, 6.49, 34.91], [6.84, 5.6, 34.02], [0.61, 4.72, 33.13], [1.5, 5.6, 32.18], [0.61, 6.5, 31.25], [6.78, 5.55, 30.41], [0.32, 4.39, 29.62], [2.32, 6.42, 43.12], [1.33, 5.43, 43.88], [3.39, 3.93, 42.86], [2.39, 4.71, 42.03], [1.5, 3.82, 41.13], [2.39, 2.93, 40.24], [3.28, 3.82, 39.36], [2.39, 4.71, 38.47], [1.5, 3.82, 37.58], [2.39, 2.93, 36.69], [3.28, 3.82, 35.8], [2.39, 4.71, 34.91], [1.5, 3.82, 34.02], [2.4, 2.95, 33.13], [3.28, 3.82, 32.19], [2.39, 4.71, 31.25], [1.43, 3.76, 30.45], [1.98, 2.53, 29.79], [4.1, 4.64, 43.12], [3.11, 3.64, 43.88], [5.17, 2.15, 42.86], [4.17, 2.93, 42.03], [3.28, 2.04, 41.13], [4.17, 1.15, 40.24], [5.06, 2.04, 39.36], [4.17, 2.93, 38.47], [3.28, 2.04, 37.58], [4.17, 1.15, 36.69], [5.06, 2.04, 35.8], [4.17, 2.93, 34.91], [3.28, 2.04, 34.02], [4.18, 1.16, 33.14], [5.06, 2.04, 32.18], [4.17, 2.94, 31.25], [3.22, 1.98, 30.45], [3.78, 0.77, 29.79], [5.88, 2.86, 43.12], [4.89, 1.86, 43.88], [6.95, 3.93, 42.86], [5.95, 4.71, 42.03], [5.06, 3.82, 41.13], [5.95, 2.93, 40.24], [6.84, 3.82, 39.36], [5.95, 4.71, 38.47], [5.06, 3.82, 37.58], [5.95, 2.93, 36.69], [6.84, 3.82, 35.8], [5.95, 4.71, 34.91], [5.06, 3.82, 34.02], [5.94, 2.93, 33.13], [6.84, 3.83, 32.29], [5.97, 4.7, 31.43], [5.12, 3.89, 30.41], [6.28, 3.24, 29.61], [0.54, 4.64, 43.12], [6.67, 3.64, 43.88], [1.6, 2.15, 42.86], [0.61, 2.93, 42.03], [6.84, 2.04, 41.13], [0.61, 1.15, 40.24], [1.5, 2.04, 39.36], [0.61, 2.93, 38.47], [6.84, 2.04, 37.58], [0.61, 1.15, 36.69], [1.5, 2.04, 35.8], [0.61, 2.93, 34.91], [6.84, 2.04, 34.02], [0.6, 1.14, 33.14], [1.49, 2.05, 32.3], [0.59, 2.96, 31.46], [6.9, 2.11, 30.44], [1.01, 1.55, 29.78], [2.32, 2.86, 43.12], [1.33, 1.86, 43.88], [3.39, 0.37, 42.86], [2.39, 1.15, 42.03], [1.5, 0.26, 41.13], [2.39, 6.49, 40.24], [3.28, 0.26, 39.36], [2.39, 1.15, 38.47], [1.5, 0.26, 37.58], [2.39, 6.49, 36.69], [3.28, 0.26, 35.8], [2.39, 1.15, 34.91], [1.5, 0.26, 34.02], [2.39, 6.48, 33.13], [3.29, 0.26, 32.31], [2.4, 1.15, 31.49], [1.57, 0.32, 30.45], [2.77, 6.89, 29.79], [4.1, 1.08, 43.12], [3.11, 0.08, 43.88], [6.95, 0.37, 42.86], [5.95, 1.15, 42.03], [5.06, 0.26, 41.13], [5.95, 6.49, 40.24], [6.84, 0.26, 39.36], [5.95, 1.15, 38.47], [5.06, 0.26, 37.58], [5.95, 6.49, 36.69], [6.84, 0.26, 35.8], [5.95, 1.15, 34.91], [5.06, 0.26, 34.02], [5.96, 6.5, 33.13], [6.85, 0.26, 32.19], [5.95, 1.15, 31.26], [5.02, 0.18, 30.46], [5.61, 6.15, 29.65], [0.54, 1.08, 43.12], [6.67, 0.08, 43.88]], "relaxed_positions_A": [[2.02, 1.55, 6.52], [5.11, 5.59, 6.52], [7.12, 3.57, 7.38], [0.0, 0.0, 7.88], [3.56, 3.57, 7.88], [3.56, 0.0, 8.69], [1.51, 5.08, 9.35], [5.61, 2.05, 9.35], [2.12, 1.44, 11.22], [5.0, 5.68, 11.22], [0.0, 3.56, 11.61], [0.0, 0.0, 12.54], [3.56, 3.56, 12.54], [3.56, 0.0, 13.48], [1.44, 5.0, 13.87], [5.68, 2.12, 13.87], [2.12, 1.44, 15.85], [5.0, 5.68, 15.85], [0.0, 3.56, 16.24], [0.0, 0.0, 17.18], [3.56, 3.56, 17.18], [3.56, 0.0, 18.12], [1.44, 5.0, 18.5], [5.68, 2.12, 18.5], [2.12, 1.44, 20.49], [5.0, 5.68, 20.49], [0.0, 3.56, 20.87], [0.0, 0.0, 21.81], [3.56, 3.56, 21.81], [3.56, 0.0, 22.75], [1.47, 5.01, 23.12], [5.68, 2.09, 23.12], [2.29, 1.27, 25.34], [5.1, 5.58, 24.97], [0.15, 3.41, 25.34], [7.02, 0.27, 26.44], [3.28, 3.66, 26.46], [4.25, 6.43, 27.74], [1.14, 5.13, 27.66], [5.55, 2.41, 27.66], [5.16, 5.72, 42.85], [4.16, 6.51, 42.02], [3.27, 5.62, 41.12], [4.16, 4.73, 40.23], [5.05, 5.62, 39.34], [4.16, 6.51, 38.46], [3.27, 5.62, 37.57], [4.16, 4.73, 36.68], [5.05, 5.62, 35.79], [4.16, 6.51, 34.9], [3.27, 5.62, 34.01], [4.16, 4.72, 33.11], [5.06, 5.61, 32.27], [4.18, 6.5, 31.45], [3.35, 5.67, 30.42], [4.5, 5.04, 29.6], [5.87, 6.44, 43.1], [4.88, 5.44, 43.87], [1.6, 5.72, 42.85], [0.6, 6.51, 42.02], [6.83, 5.62, 41.12], [0.6, 4.73, 40.23], [1.49, 5.62, 39.34], [0.6, 6.51, 38.46], [6.84, 5.62, 37.57], [0.6, 4.73, 36.68], [1.49, 5.62, 35.79], [0.6, 6.51, 34.9], [6.84, 5.62, 34.01], [0.61, 4.74, 33.12], [1.49, 5.62, 32.16], [0.6, 6.51, 31.23], [6.77, 5.56, 30.4], [0.31, 4.42, 29.6], [2.31, 6.44, 43.1], [1.32, 5.44, 43.87], [3.38, 3.94, 42.85], [2.38, 4.73, 42.02], [1.49, 3.84, 41.12], [2.38, 2.95, 40.23], [3.27, 3.84, 39.34], [2.38, 4.73, 38.46], [1.49, 3.84, 37.57], [2.38, 2.95, 36.68], [3.27, 3.84, 35.79], [2.38, 4.73, 34.9], [1.49, 3.84, 34.01], [2.39, 2.96, 33.12], [3.28, 3.84, 32.16], [2.38, 4.73, 31.23], [1.42, 3.79, 30.42], [1.98, 2.55, 29.75], [4.09, 4.65, 43.1], [3.1, 3.66, 43.87], [5.16, 2.16, 42.85], [4.16, 2.94, 42.02], [3.27, 2.06, 41.12], [4.16, 1.17, 40.23], [5.05, 2.06, 39.34], [4.16, 2.95, 38.46], [3.27, 2.06, 37.57], [4.16, 1.17, 36.68], [5.05, 2.06, 35.79], [4.16, 2.95, 34.9], [3.27, 2.06, 34.01], [4.17, 1.17, 33.12], [5.05, 2.06, 32.17], [4.17, 2.95, 31.23], [3.21, 2.0, 30.43], [3.76, 0.79, 29.76], [5.87, 2.87, 43.1], [4.88, 1.88, 43.87], [6.94, 3.94, 42.85], [5.94, 4.73, 42.02], [5.05, 3.84, 41.12], [5.95, 2.95, 40.23], [6.84, 3.84, 39.34], [5.95, 4.73, 38.46], [5.05, 3.84, 37.57], [5.95, 2.95, 36.68], [6.84, 3.84, 35.79], [5.95, 4.73, 34.9], [5.05, 3.84, 34.01], [5.94, 2.94, 33.12], [6.83, 3.84, 32.29], [5.96, 4.72, 31.41], [5.12, 3.9, 30.4], [6.26, 3.24, 29.6], [0.53, 4.65, 43.1], [6.66, 3.66, 43.87], [1.6, 2.16, 42.85], [0.6, 2.94, 42.02], [6.83, 2.06, 41.12], [0.6, 1.17, 40.23], [1.49, 2.06, 39.34], [0.6, 2.95, 38.46], [6.84, 2.06, 37.57], [0.6, 1.17, 36.68], [1.49, 2.06, 35.79], [0.6, 2.95, 34.9], [6.84, 2.06, 34.01], [0.59, 1.16, 33.12], [1.49, 2.07, 32.29], [0.58, 2.97, 31.45], [6.89, 2.13, 30.42], [1.0, 1.57, 29.75], [2.31, 2.87, 43.1], [1.32, 1.88, 43.87], [3.38, 0.38, 42.85], [2.38, 1.16, 42.02], [1.49, 0.28, 41.12], [2.38, 6.51, 40.23], [3.27, 0.28, 39.34], [2.38, 1.17, 38.46], [1.49, 0.28, 37.57], [2.38, 6.51, 36.68], [3.27, 0.28, 35.79], [2.38, 1.17, 34.9], [1.49, 0.28, 34.01], [2.38, 6.5, 33.12], [3.28, 0.27, 32.29], [2.38, 1.17, 31.48], [1.55, 0.34, 30.44], [2.76, 6.91, 29.76], [4.09, 1.09, 43.1], [3.1, 0.1, 43.87], [6.94, 0.38, 42.85], [5.94, 1.16, 42.02], [5.05, 0.28, 41.12], [5.95, 6.51, 40.23], [6.84, 0.28, 39.34], [5.95, 1.17, 38.46], [5.05, 0.28, 37.57], [5.95, 6.51, 36.68], [6.84, 0.28, 35.79], [5.95, 1.17, 34.9], [5.05, 0.28, 34.01], [5.95, 6.51, 33.11], [6.83, 0.28, 32.16], [5.94, 1.17, 31.23], [5.0, 0.19, 30.42], [5.64, 6.18, 29.6], [0.53, 1.09, 43.1], [6.66, 0.1, 43.87]], "largest_force_eV_per_A": 0.081}, "notes_on_the_results": {"warnings": ["Alone, the slab of C has states deep in its gap, as a face that isn't fully reconstructed does. Its bare levels, the dipole and the work may therefore be far from a real surface's, and so may the line-up where the crystals hardly bond."]}, "run_times": ["structure search with the learned potential PET-MAD and D3 (184 atoms): 793 s on 16 vCPUs (AMD EPYC).", "r²SCAN+rVV10 potentials and edges of a bulk crystal in our DFT code, 2 runs (2 to 8 atoms): 6 to 7 s each on 16 vCPUs (AMD EPYC).", "HSE06 band edges of a bulk crystal in our DFT code, 2 runs (2 to 8 atoms): 4 to 19 s each on 16 vCPUs (AMD EPYC).", "r²SCAN+rVV10 relaxation of a slab in our DFT code, 4 runs (40 to 184 atoms): 24 to 563 s each on 16 vCPUs (AMD EPYC, Intel Xeon).", "r²SCAN+rVV10 single point of a slab in our DFT code, 3 runs (40 to 184 atoms): 28 to 349 s each on 16 vCPUs (AMD EPYC, Intel Xeon)."]}